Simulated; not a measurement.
{"formula": "PaCm2O6", "space_group": "Immm", "property": "magnetic ordering temperature, exchange couplings and magnons", "method": {"name": "r²SCAN linear response, with a classical Monte Carlo", "program": "The DFT code and UppASD 6.0.2", "known_error": "Our tests had too few crystals with such spins to give its error, but a weak ferromagnet's temperature can be over ten times too high."}, "notes": ["These values belong to the calculated collinear order, which may well not be the real one, and another order would have others.", "The spins are turned slightly, with all the electrons free to relax, and the energy is mapped on E = −Σ J e·e over pairs of unit vectors, so a positive J favours parallel spins.", "The response is on a k-mesh of 972 points, with 102 empty bands and a smearing of 0.1 eV.", "The Curie–Weiss temperature is much rougher than an ordering temperature, and can have the wrong sign where couplings compete.", "The remaining notes are on the crystal's structure and ground state.", "Nearly all the compounds of Cm from which the hull is built are copies of like elements' compounds, so a missing competing phase is likelier than usual.", "Few compounds of Pa have been made, so a missing competing phase is likelier than usual.", "r²SCAN can choose the wrong magnetic order in a metal."], "caution": "Some of these results are doubtful; see the notes after them.", "values": {"curie_temperature_K": null}, "structure": {"cell": {"a": 3.867, "b": 5.442, "c": 11.455}, "sites": [["Pa", "2a", 0, 0, 0], ["Cm", "4i", 0, 0, 0.3327], ["O", "4h", 0, 0.2624, 0.5], ["O", "8l", 0, 0.2435, 0.1605]], "relaxed_in": "r²SCAN", "starting_structure": "a guess, made by putting other elements into another crystal's structure, with its cell estimated from like compounds, by learned potentials and a fit to DFT's volumes"}, "ground_state": {"method": "r²SCAN", "program": "dft", "energy_above_hull_meV_per_atom": 0, "magnetic_order": "ferromagnetic"}, "notes_on_the_results": {"notes": ["Because of the f moments of Cm, none of the figures below is given as a value.", "An oxide or a halide without a gap is often a false metal, whose couplings can be far from the real crystal's.", "In this calculation it is a metal. Its spins are Cm 6.49 μB, with what they induce around them. Spin–orbit coupling is left out, and the functional describes the f moments of Cm badly, so what follows may be far from the truth.", "The chief couplings in meV, each with the first atom's number of such neighbours: Cm–Cm +8.5 (1 at 3.84 Å), +3.9 (4 at 3.84 Å), −0.06 (2 at 3.87 Å), +1.1 (4 at 5.44 Å), +0.18 (8 at 6.63 Å), +0.16 (4 at 6.68 Å), +0.08 (4 at 6.68 Å).", "All of one atom's couplings add up to: Cm +31.2 meV. The model fades them out between 7 and 14 Å, and each sum is of the faded ones, though the chief couplings are given whole.", "In the model this order is stable against every small turn, so no spiral, canting or other order lies lower.", "In a classical Monte Carlo (UppASD) it orders at 91 K, against 121 K in mean field. The Curie–Weiss temperature is +121 K.", "Magnons, by UppASD's linear spin-wave theory without anisotropy: their band is 17 meV wide, and the stiffness D of ħω = Dq² is 28 meV Å², the geometric mean of three principal values that run from 16 to 40. That is an exchange stiffness A of 1.2 pJ/m. The higher magnons would be broadened by the electrons' spin flips.", "The remaining notes are on the crystal's structure and ground state.", "r²SCAN puts the filled 5f levels of protactinium too high and the empty ones too low, which can close a gap, and then makes its magnetic order unreliable. Such salts are usually insulators, so the real crystal may well have a gap."]}, "run_times": {"this_property": ["r²SCAN single point (9 atoms, 128 k-points, spin-polarised, light settings): 34 s on 4 vCPUs (Intel Xeon).", "r²SCAN single point with exchange couplings (9 atoms, 972 k-points, spin-polarised): 35 min on 16 vCPUs (Intel Xeon).", "UppASD, classical Heisenberg Monte Carlo temperature scan with the model's ground state and spin waves (2 spins and 210 couplings per cell, supercells of some thousands of spins): 18 s on 16 vCPUs (AMD EPYC).", "Together these used 9.4 vCPU-hours."]}}